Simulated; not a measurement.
{"material": "Pnma IrGe(101) on Fm-3m GeTe(111)", "family": "metals on semiconductors and insulators", "design": {"substrate": "GeTe Fm-3m", "film": "IrGe", "fit": 1}, "method": "One abrupt interface between two stoichiometric slabs in vacuum, at 0 K, with the film strained to the substrate. Indices are on the axes of each space group's standard setting. Each crystal was relaxed beforehand in r²SCAN+rVV10 in VASP. The learned potential PET-MAD ranked its faces and endings, and with D3 chose the arrangement, and but for magnetic metals and some other magnets set the film's thinning and inner displacements and each slab's far face, which DFT holds as they are. r²SCAN+rVV10 in our DFT code (PAW, 480 eV, dipole correction) relaxed up to 6 Å on each side of the interface, and the same atoms of each slab alone, for up to three pairs of endings. The values are those of the pair with the highest work of separation less the cost of its two cuts, which is the potential's less what the bare slabs gain in DFT. Band edges are those of the unstrained bulk crystals in HSE06, plus any spin–orbit shift from r²SCAN in VASP, lined up by the atoms' potentials in each slab's middle, and followed to the interface along any field there.", "check_against_measurements": {"summary": "The barriers were compared with published measurements on 249 pairs, whatever face was measured and with a pair's two barriers related by its measured gap, and were 0.45 eV off for electrons and 0.53 for holes (root mean square), with the largest misses on wide gaps. Their differences between two substrates under one metal beat predicting none, though for electrons only narrowly without the gaps of over 5 eV, but those between two metals on one substrate didn't: they were 0.44 eV off against 0.38, though 70% of those measured at 0.2 eV or more had the right sign. The works were compared with those of 62 pairs, mostly from liquid drops on ceramics or glass and then raised by 28% (the median by which the solid metals' calculated surface energies exceed their liquids' measured surface tensions), and were 0.76 J/m² too high on average, most of all on nitrides, SiC and diamond, and their differences were worse than predicting none (1.04 against 0.54 J/m²). The dipole is unchecked. Where two metals' barriers were calculated to differ by 0.65 eV or more, the measured difference was typically a third of that, so a ranking of metals is the calculation's, and may not hold in real contacts. The 25 electron barriers that were calculated at 0.6 eV or less, with 1.5 eV or more for holes, were 0.5 eV too low on average. About a fifth of the library was added after this comparison: most of its magnets, ordered alloys and semimetals, every crystal of over 24 atoms, and those with Pr, Nd or a noble gas. Eleven electron barriers with those metals, seven of them Cr's, were then 0.77 eV off, or 0.43 without Cr on BN, which was 2.2 eV too low. Three more were stopped unfinished.", "properties": {"electron barrier": {"bar": "missed, with an error in a change of substrate of 0.63 eV, against a bar of 0.40 and 1.31 for predicting no change", "least_change_taken_as_resolved": "0.65 eV"}, "hole barrier": {"bar": "missed, with an error in a change of substrate of 0.80 eV, against a bar of 0.40 and 1.71 for predicting no change", "least_change_taken_as_resolved": "0.8 eV"}}, "failed": {"a barrier's change between two metals on one substrate": "an error of 0.44 eV, against a bar of 0.40 and 0.38 for predicting no change", "work of separation": "an error in a change of 1.04 J/m², against a bar of 0.45 and 0.54 for predicting no change"}}, "known_limit": "Against measurements of liquid metals on crystals with a gap, this method's works of separation did worse than predicting no change. They are those of ideal, clean faces, and can be many times the measured ones, above all on diamond, SiC and nitrides. Our DFT code often warns that a k-mesh, which is shifted off Γ, lacks the crystal's symmetry. For 107 bulk crystals with that warning, the HSE06 gaps were within 0.1 eV of VASP's. Its effect on the slabs is untested.", "warnings": ["Spin–orbit coupling may close or invert GeTe's gap, which these edges don't allow for, so they may be out by a few tenths of an eV.", "Nothing tests how far the two crystals would react in time, or whether this interface could be grown. Other faces, endings or oxygen contents can give very different values."], "caution": "Some of these results are doubtful; see the notes after them.", "substrate": {"formula": "GeTe", "space_group": "Fm-3m", "lattice_lengths_A": [5.945, 5.945, 5.945], "face": "(111)", "cells_in_the_ending": 2, "outer_planes_before_relaxing": "Ge, Te₂ at 1.7 Å", "on_the_relaxed_bare_face": "each element's outermost atom lies at a depth of 0.0 Å for Ge and 1.3 Å for Te", "hse06_gap_eV": 0.28, "r2scan_rvv10_gap_without_spin_orbit_coupling_eV": 0.12, "spin_orbit_coupling_included": true, "bare_ionisation_energy_eV": 4.45, "bare_electron_affinity_eV": 4.17}, "film": {"formula": "IrGe", "space_group": "Pnma", "lattice_lengths_A": [5.56, 3.551, 6.255], "face": "(101)", "cells_in_the_ending": 1, "outer_planes_before_relaxing": "Ge, Ir₂Ge at 0.7 Å, Ir₂Ge at 2.5 Å", "on_the_relaxed_bare_face": "each element's outermost atom lies at a depth of 0.0 Å for Ge and 0.6 Å for Ir", "note": "The lattice lengths are the unstrained crystal's, and the bare levels the strained film's.", "bare_work_function_eV": 5.02}, "fit": "2 cells of IrGe(101) on 4 of GeTe(111), with [010] along [1-21], in 61.2 Å² and 104 atoms; the film is strained by +2.5% and +0.5% in the plane and −1.1% along its normal", "values": {"electron_barrier_eV": 0.08, "hole_barrier_eV": 0.2, "work_of_separation_J_per_m2": 1.72, "shortest_distance_across_A": 2.39, "interface_dipole_eV": 0.78}, "standard_errors": {"electron_barrier_eV": 0.2, "hole_barrier_eV": 0.2, "interface_dipole_eV": 0.2}, "definitions": {"electron_barrier_eV": "The substrate's conduction edge less the Fermi level.", "hole_barrier_eV": "The Fermi level less the substrate's valence edge.", "work_of_separation_J_per_m2": "The energy to part the interface into two relaxed slabs, with the film still strained.", "shortest_distance_across_A": "The shortest distance between an atom of the substrate and one of the film.", "interface_dipole_eV": "How far joining raises the film's levels against the substrate's, from where a common vacuum level puts them.", "standard_errors": "Rough allowances for tied endings, a field in a slab, charge in r²SCAN's bands or a semimetal's gap on the k-mesh. They aren't statistical, and leave out the method's own error."}, "search": ["the learned potential PET-MAD, with D3's dispersion, relaxed 32 placings, and has a work of separation of 1.74 J/m² for this one", "GeTe(111) is made neutral by a partly filled outer plane, and ends, before relaxing and in 2 cells of its face, in Ge, Te₂ at 1.7 Å", "IrGe ends, before relaxing and in one cell of its face, in Ge, Ir₂Ge at 0.7 Å, Ir₂Ge at 2.5 Å"], "other_endings": [], "bonding": "shortest distance across 2.39 Å (Ir–Ge, the film's atom first); contacts within 1.17 times their covalent radii and 0.7 Å of both atoms' shortest: Ir–Ge 4.9 per nm² at 2.39–2.40 Å, Ir–Te 4.9 per nm² at 2.61–2.74 Å", "structure": {"cell_A": [[0.0, 7.281, 0.0], [-8.407, 0.0, 0.0], [0.0, 0.0, 50.4]], "symbols": "Ge Te Te Ge Ge Te Te Ge Ge Te Te Ge Ge Te Te Ge Ge Te Te Ge Ge Te Te Ge Ge Te Te Ge Ge Te Te Ge Ge Te Te Ge Ge Te Te Ge Ge Te Te Ge Ge Te Te Ge Ge Te Te Ge Ge Te Te Ge Ge Ge Ir Ir Ir Ir Ge Ge Ge Ge Ir Ir Ir Ir Ge Ge Ge Ge Ir Ir Ir Ir Ge Ge Ge Ge Ir Ir Ir Ir Ge Ge Ge Ge Ir Ir Ir Ir Ge Ge Ge Ge Ir Ir Ir Ir Ge Ge", "substrate_atoms": 56, "positions_from_the_learned_potential_A": [[-2.09, 6.06, 7.09], [-4.19, 4.82, 8.46], [-2.1, 1.15, 8.48], [-4.2, 0.04, 10.01], [-2.1, 3.71, 10.53], [-2.1, 6.01, 12.08], [-4.2, 2.41, 12.0], [-2.1, 1.21, 13.76], [-0.0, 4.85, 13.76], [-4.2, 7.28, 15.48], [-2.1, 3.64, 15.48], [-4.2, 2.43, 17.2], [-2.1, 6.07, 17.2], [-2.1, 1.21, 18.91], [-0.0, 4.85, 18.91], [-2.1, 3.64, 20.63], [-4.2, 7.28, 20.63], [-4.2, 2.43, 22.34], [-2.1, 6.07, 22.34], [-4.2, 4.85, 24.06], [-2.1, 1.21, 24.06], [-2.15, 3.69, 25.81], [-4.25, 7.26, 25.76], [-2.08, 6.06, 27.26], [-4.15, 2.63, 27.54], [-4.08, 4.98, 29.19], [-2.46, 1.22, 30.49], [-2.14, 4.72, 31.25], [-6.29, 6.06, 7.09], [-8.39, 4.82, 8.46], [-6.3, 1.15, 8.48], [-8.4, 0.04, 10.01], [-6.3, 3.71, 10.53], [-6.3, 6.01, 12.08], [-8.4, 2.41, 12.0], [-6.31, 1.21, 13.76], [-4.2, 4.85, 13.76], [0.0, 7.28, 15.48], [-6.31, 3.64, 15.48], [0.0, 2.43, 17.2], [-6.31, 6.07, 17.2], [-6.31, 1.21, 18.91], [-4.2, 4.85, 18.91], [-6.31, 3.64, 20.63], [0.0, 7.28, 20.63], [0.0, 2.43, 22.34], [-6.31, 6.07, 22.34], [0.0, 4.85, 24.06], [-6.31, 1.21, 24.06], [-6.25, 3.65, 25.94], [-8.4, 7.22, 25.74], [-6.29, 6.11, 27.31], [-0.44, 1.78, 28.68], [-0.32, 4.55, 29.12], [-6.32, 1.35, 29.88], [-6.34, 4.08, 30.34], [-7.48, 4.61, 43.31], [-2.61, 4.61, 42.75], [-0.82, 6.42, 42.63], [-5.1, 4.61, 42.45], [-3.21, 6.43, 41.0], [-7.48, 4.61, 40.88], [-5.73, 6.43, 40.93], [-0.8, 6.43, 40.2], [-2.93, 4.61, 39.31], [-6.39, 4.61, 38.62], [-4.69, 6.43, 38.58], [-0.5, 4.61, 38.52], [-6.89, 6.53, 36.84], [-2.73, 4.67, 36.78], [-0.98, 6.42, 36.76], [-4.5, 6.46, 36.07], [-6.65, 4.66, 35.27], [-1.91, 4.92, 34.27], [-8.34, 6.46, 34.46], [-4.29, 4.5, 34.46], [-2.03, 6.79, 32.49], [-6.41, 4.73, 32.62], [-4.48, 6.41, 32.78], [-8.07, 6.43, 32.04], [-7.48, 0.97, 43.31], [-2.61, 0.97, 42.75], [-0.82, 2.78, 42.63], [-5.1, 0.97, 42.45], [-3.21, 2.79, 41.0], [-7.48, 0.97, 40.88], [-5.73, 2.79, 40.93], [-0.8, 2.79, 40.2], [-2.93, 0.97, 39.31], [-6.39, 0.97, 38.62], [-4.69, 2.79, 38.58], [-0.5, 0.97, 38.52], [-6.94, 2.73, 36.79], [-2.75, 0.88, 36.82], [-1.12, 2.76, 36.94], [-4.43, 2.73, 36.18], [-6.62, 1.01, 35.05], [-1.56, 1.09, 34.58], [-0.27, 3.25, 34.69], [-4.11, 1.02, 34.36], [-2.16, 2.75, 32.6], [-6.33, 0.79, 32.51], [-4.73, 2.78, 32.73], [-7.95, 2.67, 32.51]], "relaxed_positions_A": [[-2.09, 6.06, 7.09], [-4.19, 4.82, 8.46], [-2.1, 1.15, 8.48], [-4.2, 0.04, 10.01], [-2.1, 3.71, 10.53], [-2.1, 6.01, 12.08], [-4.2, 2.41, 12.0], [-2.1, 1.21, 13.76], [0.0, 4.85, 13.76], [-4.2, 7.28, 15.48], [-2.1, 3.64, 15.48], [-4.2, 2.43, 17.2], [-2.1, 6.07, 17.2], [-2.1, 1.21, 18.91], [0.0, 4.85, 18.91], [-2.1, 3.64, 20.63], [-4.2, 7.28, 20.63], [-4.2, 2.43, 22.34], [-2.1, 6.07, 22.34], [-4.2, 4.85, 24.06], [-2.1, 1.21, 24.06], [-2.13, 3.68, 25.78], [-4.24, 7.32, 25.79], [-2.04, 6.03, 27.23], [-4.2, 2.7, 27.55], [-4.15, 5.08, 29.06], [-2.41, 1.14, 30.51], [-2.16, 4.67, 31.24], [-6.29, 6.06, 7.09], [-8.39, 4.82, 8.46], [-6.3, 1.15, 8.48], [-8.4, 0.04, 10.01], [-6.3, 3.71, 10.53], [-6.3, 6.01, 12.08], [-8.4, 2.41, 12.0], [-6.31, 1.21, 13.76], [-4.2, 4.85, 13.76], [0.0, 7.28, 15.48], [-6.31, 3.64, 15.48], [0.0, 2.43, 17.2], [-6.31, 6.07, 17.2], [-6.31, 1.21, 18.91], [-4.2, 4.85, 18.91], [-6.31, 3.64, 20.63], [0.0, 7.28, 20.63], [0.0, 2.43, 22.34], [-6.31, 6.07, 22.34], [0.0, 4.85, 24.06], [-6.31, 1.21, 24.06], [-6.26, 3.64, 25.89], [-8.4, 7.26, 25.68], [-6.26, 6.09, 27.31], [-0.37, 1.81, 28.69], [-0.27, 4.65, 29.15], [-6.23, 1.31, 29.76], [-6.3, 4.03, 30.34], [-7.48, 4.64, 43.27], [-2.62, 4.64, 42.71], [-0.83, 6.45, 42.59], [-5.11, 4.64, 42.42], [-3.22, 6.46, 40.97], [-7.49, 4.64, 40.84], [-5.74, 6.46, 40.89], [-0.81, 6.46, 40.16], [-2.94, 4.64, 39.27], [-6.39, 4.65, 38.58], [-4.69, 6.46, 38.55], [-0.51, 4.64, 38.49], [-6.92, 6.58, 36.79], [-2.75, 4.67, 36.77], [-1.01, 6.46, 36.74], [-4.5, 6.47, 36.04], [-6.62, 4.69, 35.25], [-1.81, 4.78, 34.35], [-8.38, 6.41, 34.41], [-4.22, 4.56, 34.4], [-2.09, 6.71, 32.49], [-6.47, 4.61, 32.66], [-4.57, 6.4, 32.73], [-8.08, 6.4, 32.01], [-7.48, 1.0, 43.27], [-2.62, 1.0, 42.71], [-0.83, 2.81, 42.59], [-5.11, 1.0, 42.42], [-3.22, 2.82, 40.97], [-7.49, 1.0, 40.84], [-5.74, 2.82, 40.89], [-0.81, 2.82, 40.16], [-2.94, 1.0, 39.27], [-6.39, 1.01, 38.58], [-4.69, 2.82, 38.55], [-0.51, 1.0, 38.49], [-6.92, 2.75, 36.77], [-2.77, 0.94, 36.8], [-1.1, 2.8, 36.83], [-4.46, 2.76, 36.11], [-6.64, 1.01, 34.98], [-1.57, 1.05, 34.57], [-0.1, 3.11, 34.58], [-4.11, 1.01, 34.32], [-2.2, 2.7, 32.59], [-6.35, 0.82, 32.45], [-4.72, 2.78, 32.72], [-8.07, 2.63, 32.33]], "largest_force_eV_per_A": 0.052}, "notes_on_the_results": {"warnings": ["GeTe's bare levels, and so the dipole, are those of its partly filled plane, and may be far from a real surface's. So may the line-up, where the crystals hardly bond.", "The Fermi level has reached r²SCAN's own conduction band, whose carriers hold it back, so the barriers are less sure. The edges are read just behind the relaxed atoms.", "The joined cell has rearranged, moving an atom of Ge in GeTe by 1.4 Å, and another search could end elsewhere."]}, "run_times": ["structure search with the learned potential PET-MAD and D3 (104 atoms): 288 s on 16 vCPUs (AMD EPYC).", "r²SCAN+rVV10 potentials and edges of a bulk crystal in our DFT code (2 atoms): 3 s on 16 vCPUs (AMD EPYC).", "HSE06 band edges of a bulk crystal in our DFT code (2 atoms): 5 s on 16 vCPUs (AMD EPYC).", "r²SCAN+rVV10 relaxation of a slab in our DFT code, 3 runs (48 to 104 atoms): 90 to 362 s each on 16 vCPUs (Intel Xeon).", "r²SCAN+rVV10 single point of a slab in our DFT code (104 atoms): 227 s on 60 vCPUs (Intel Xeon).", "r²SCAN+rVV10 single point of a slab in our DFT code, 2 runs (48 to 56 atoms): 97 to 121 s each on 16 vCPUs (Intel Xeon)."]}